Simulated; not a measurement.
{"material": "amorphous Ge₂₇Si₁₄Sb₁₁Se₄₈", "family": "chalcogenide glasses", "design": {"Ge": 27, "As": 0, "Sb": 11, "Si": 14, "Ga": 0, "chalcogens": {"Se": 100}}, "nominal_atomic_percent": {"Ge": 27, "Si": 14, "Sb": 11, "Se": 48.0}, "method": "One small cell of this glass, which a learned potential quenched from the melt. r²SCAN-D3 in the DFT code relaxed the atoms without spin, in a cell whose volume the potential had set, and HSE06 was run on the result. A gap lies between a cell's highest filled and lowest empty levels at Γ. The gap without tail states leaves about four orbitals per hundred atoms out of each band. The formation energy is from the elements' crystals, with no correction. The quench is many orders of magnitude faster than any real melt's, and the glass has no hydrogen or pores, so a deposited film may be denser or lighter. This composition may crystallise or unmix when it is really melted. In tests r²SCAN-D3 lowered the potential's resting cells by 20 to 75 meV/atom, so the potential's structures are approximate.", "check_against_measurements": "None of these values has been checked against measurements.", "atoms_in_the_cell": {"Ge": 21, "Sb": 8, "Se": 37, "Si": 11}, "shows_crystalline_order": false, "formation_energy_ev_per_atom": -0.159, "r2scan_gap_ev": 0.939, "r2scan_gap_without_tail_states_ev": 1.578, "hse06_gap_ev": 1.268, "hse06_gap_without_tail_states_ev": 1.954, "relaxation": {"converged": true, "steps": 34, "energy_change_ev": -4.081, "largest_force_left_ev_per_angstrom": 0.049}, "structure_from_the_learned_potential": {"cubic_cell_side_angstrom": 13.103, "positions_angstrom": {"Ge": [[12.278, 5.566, 6.553], [6.454, 8.015, 10.711], [1.878, 6.928, 13.006], [9.718, 13.044, 9.411], [3.739, 7.525, 5.153], [0.625, 8.652, 11.808], [1.249, 4.611, 12.095], [10.4, 10.138, 3.143], [9.286, 12.806, 5.622], [7.329, 2.328, 3.465], [12.223, 6.197, 9.051], [0.234, 7.477, 5.188], [11.541, 8.399, 12.888], [10.393, 4.272, 5.513], [9.585, 2.076, 6.466], [5.803, 6.851, 7.701], [8.884, 8.613, 9.754], [0.476, 8.242, 9.435], [8.197, 4.809, 8.939], [12.78, 1.907, 5.266], [2.646, 8.031, 8.198]], "Sb": [[9.154, 11.05, 7.755], [4.972, 12.199, 5.44], [0.573, 1.353, 0.265], [6.395, 4.025, 5.325], [9.89, 10.395, 0.498], [7.316, 12.773, 3.844], [10.381, 6.745, 11.043], [8.757, 7.094, 7.506]], "Se": [[1.273, 10.947, 12.004], [11.364, 3.47, 3.427], [3.994, 1.553, 5.458], [12.43, 10.265, 8.719], [1.906, 6.223, 3.788], [4.422, 12.137, 10.993], [1.189, 1.21, 2.983], [7.78, 0.62, 10.666], [2.747, 2.33, 12.22], [6.121, 3.123, 12.586], [9.46, 1.559, 0.658], [3.966, 3.795, 2.489], [8.231, 8.386, 0.479], [0.581, 4.435, 9.797], [7.473, 2.842, 7.487], [11.79, 6.969, 1.738], [4.918, 8.904, 8.807], [11.011, 1.649, 8.305], [1.957, 9.129, 6.083], [3.41, 5.958, 7.15], [9.496, 3.78, 10.817], [6.064, 5.577, 9.898], [6.527, 12.025, 7.679], [4.509, 1.857, 9.0], [0.822, 3.807, 6.277], [8.812, 4.96, 1.231], [1.038, 9.751, 2.504], [4.26, 7.209, 12.499], [4.645, 0.43, 1.782], [1.139, 0.411, 9.284], [11.189, 12.648, 11.283], [8.498, 5.582, 4.815], [5.289, 10.183, 1.766], [11.097, 12.194, 4.166], [12.627, 3.707, 0.347], [5.932, 6.855, 2.804], [8.309, 9.396, 4.182]], "Si": [[2.19, 7.81, 2.131], [8.391, 3.364, 12.783], [3.392, 1.703, 3.249], [13.099, 11.789, 10.319], [7.053, 8.828, 2.361], [4.44, 8.061, 1.524], [5.846, 0.094, 9.554], [3.089, 0.804, 10.444], [12.289, 8.593, 3.268], [9.336, 3.055, 2.394], [5.692, 2.5, 1.671]]}}, "structure_relaxed_by_dft": {"cubic_cell_side_angstrom": 13.103, "positions_angstrom": {"Ge": [[12.404, 4.966, 6.91], [6.126, 8.567, 9.349], [1.746, 7.23, 12.895], [9.851, 12.706, 9.249], [3.301, 7.237, 5.293], [0.395, 9.07, 12.023], [1.689, 5.004, 11.654], [10.383, 10.041, 3.455], [9.06, 12.498, 5.745], [7.574, 2.053, 3.475], [11.552, 7.024, 9.716], [12.943, 7.0, 5.207], [11.25, 8.868, 13.051], [10.429, 4.021, 5.477], [9.538, 1.833, 6.455], [5.556, 6.032, 7.322], [8.655, 8.853, 9.179], [0.378, 8.574, 9.593], [8.244, 4.97, 9.039], [12.787, 1.663, 4.832], [2.581, 8.345, 8.323]], "Sb": [[10.023, 10.667, 7.574], [4.916, 12.234, 5.4], [0.68, 1.682, 0.1], [6.507, 3.863, 5.22], [9.84, 10.892, 1.019], [7.316, 12.504, 3.726], [9.629, 7.593, 11.411], [9.747, 6.83, 7.741]], "Se": [[1.248, 11.318, 12.374], [11.47, 3.452, 3.331], [4.042, 1.604, 5.433], [0.33, 10.831, 8.623], [1.528, 5.897, 3.739], [4.222, 11.952, 10.544], [1.321, 1.002, 2.849], [7.797, 13.084, 10.551], [3.146, 2.045, 12.504], [6.335, 2.614, 12.575], [9.869, 1.583, 0.43], [4.161, 3.696, 2.403], [7.717, 9.491, 0.606], [13.0, 5.127, 9.913], [7.501, 2.915, 7.511], [11.486, 7.102, 1.631], [5.826, 8.423, 6.902], [10.978, 1.504, 8.311], [1.421, 8.768, 6.105], [3.038, 5.929, 7.502], [9.47, 3.664, 10.66], [6.173, 5.997, 9.834], [6.513, 12.215, 7.449], [4.64, 2.013, 9.188], [0.918, 3.295, 6.074], [8.79, 4.81, 1.223], [0.99, 9.579, 2.725], [4.043, 8.113, 12.68], [4.761, 0.264, 1.916], [0.96, 1.063, 9.895], [11.142, 12.291, 11.22], [8.598, 5.377, 4.756], [4.905, 9.918, 2.932], [11.118, 12.091, 4.473], [0.259, 4.147, 0.4], [6.07, 6.738, 2.473], [8.401, 9.033, 4.425]], "Si": [[1.956, 7.552, 2.164], [8.528, 3.259, 12.683], [3.475, 1.66, 3.208], [0.192, 12.06, 10.495], [6.941, 8.866, 2.657], [4.234, 7.995, 1.843], [5.798, 0.037, 9.382], [3.171, 0.894, 10.563], [12.169, 8.425, 3.332], [9.487, 2.895, 2.276], [5.908, 2.293, 1.713]]}}, "run_times": ["a learned potential's quench at 0.5 K/ps in LAMMPS, 4 melts to a run, 4 runs (400 atoms): 5,257 to 5,336 s each on 4 vCPUs (Intel Xeon).", "a learned potential's quench of 6 small cells in LAMMPS (77 atoms): 269 s on 4 vCPUs (AMD EPYC).", "r²SCAN-D3 relaxation, 6 runs (77 to 82 atoms): 89 to 536 s each on 16 vCPUs (AMD EPYC, Intel Xeon).", "r²SCAN-D3 single point, 6 runs (77 to 82 atoms): 10 to 33 s each on 16 vCPUs (AMD EPYC, Intel Xeon).", "HSE06 single point, 6 runs (77 to 82 atoms): 26 to 66 s each on 16 vCPUs (AMD EPYC, Intel Xeon)."]}